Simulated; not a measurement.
{"series": "Sn at the Σ5 (001) twist boundary of fcc metals", "what_changes": "the host", "about": "These values are gathered from the members' own records, and the series may have further members that aren't given here. A pair of members is compared in the methods that have both. The methods disagree on it if two put it in opposite orders, each by more than any stated margin, and it's otherwise too close to tell if one is within that margin. Signs are counted likewise. A percentage is null where the mean size is within the margin. Agreement between methods doesn't show that they're right.", "quantities": [{"quantity": "segregation energy, in eV: the guest's lowest form at the boundary less its lowest in the bulk, so negative where it's bound", "methods_and_checks": ["r²SCAN relaxations, from a learned potential's search, with the other methods as single points on those structures, scaled to their own lattices. They're at 0 K, with one guest in a small periodic cell. In our tests on 14 cases in metals, twice the area moved the lowest segregation energy by 0.04 eV on average (6% of the mean size, and at most 0.20 eV), and the change in the work of separation by 0.05 eV on average (5% of the mean size, and at most 0.39 eV). Harder searches on other potentials found a form over 0.05 eV lower, in the bulk or at the boundary, in none of 40 random cases, and on the faces in 1 of 40. This sort missed its lab check, of segregation energies in metals. Differences between guests' enthalpies in one metal were off by 0.43 eV, or 139% of their measured size. The median of three of our higher-energy boundaries stood for a polycrystal. Ours is the lowest site's energy at 0 K, while a measurement is made hot, and averages over many sites."], "members": [{"member": "Rh", "r²SCAN": -0.54, "PBEsol": -0.61, "RPBE": -0.52}, {"member": "Ir", "r²SCAN": -0.86, "PBEsol": -0.93, "RPBE": -0.86}], "agreement": {"margin": 0.05, "all methods": {"on_each_member's_sign": {"agree": 2, "disagree": 0}, "on_each_pair's_order": {"agree": 1, "disagree": 0}}, "PBEsol against r²SCAN": {"on_each_member's_sign": {"agree": 2, "disagree": 0}, "on_each_pair's_order": {"agree": 1, "disagree": 0}, "mean_difference": -0.07, "mean_absolute_difference_as_percent_of_the_mean_size": 10.0, "mean_absolute_difference_in_changes_between_members_as_percent_of_their_mean_size": 0.0}, "RPBE against r²SCAN": {"on_each_member's_sign": {"agree": 2, "disagree": 0}, "on_each_pair's_order": {"agree": 1, "disagree": 0}, "mean_difference": 0.01, "mean_absolute_difference_as_percent_of_the_mean_size": 1.4, "mean_absolute_difference_in_changes_between_members_as_percent_of_their_mean_size": 6.3}}}, {"quantity": "change in the ideal work of separation, in eV for each guest, when the boundary is parted into two free faces, with the guest in its lowest form on or just under either face", "methods_and_checks": ["r²SCAN relaxations, from a learned potential's search, with the other methods as single points on those structures, scaled to their own lattices. They're at 0 K, with one guest in a small periodic cell. In our tests on 14 cases in metals, twice the area moved the lowest segregation energy by 0.04 eV on average (6% of the mean size, and at most 0.20 eV), and the change in the work of separation by 0.05 eV on average (5% of the mean size, and at most 0.39 eV). Harder searches on other potentials found a form over 0.05 eV lower, in the bulk or at the boundary, in none of 40 random cases, and on the faces in 1 of 40. This sort passed its lab check, of the sign of a guest's effect on cohesion in metals. Most of those measurements are loose, and the size of the change is unchecked."], "members": [{"member": "Rh", "r²SCAN": -0.95, "PBEsol": -0.99, "RPBE": -0.81}, {"member": "Ir", "r²SCAN": -2.09, "PBEsol": -2.05, "RPBE": -1.98}], "agreement": {"margin": 0.05, "all methods": {"on_each_member's_sign": {"agree": 2, "disagree": 0}, "on_each_pair's_order": {"agree": 1, "disagree": 0}}, "PBEsol against r²SCAN": {"on_each_member's_sign": {"agree": 2, "disagree": 0}, "on_each_pair's_order": {"agree": 1, "disagree": 0}, "mean_difference": 0.0, "mean_absolute_difference_as_percent_of_the_mean_size": 2.6, "mean_absolute_difference_in_changes_between_members_as_percent_of_their_mean_size": 7.0}, "RPBE against r²SCAN": {"on_each_member's_sign": {"agree": 2, "disagree": 0}, "on_each_pair's_order": {"agree": 1, "disagree": 0}, "mean_difference": 0.125, "mean_absolute_difference_as_percent_of_the_mean_size": 8.2, "mean_absolute_difference_in_changes_between_members_as_percent_of_their_mean_size": 2.6}}}]}